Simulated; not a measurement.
{"formula": "Ba3Pd4Al4", "space_group": "Cmcm", "property": "orbital make-up of the electronic states", "method": {"name": "r²SCAN, with Löwdin's projections of the states", "program": "our DFT code", "known_error": "In our tests on 61 crystals, our DFT code and VASP agreed within 0.05 eV on a centre and 1 point on a share nine times in ten, but another choice of orbitals often changes a share by 10 to 60% of itself, and typically moves a centre by 0.1 eV, or by 0.3 for an early metal's d and 0.7 for a metal's p."}, "notes": ["Our DFT code projects the states on free atoms' orbitals, made orthogonal by Löwdin's method, and our own script averages over energy, so counts and shares are approximate.", "A shell's centre is the mean energy of the middle 80% of its filled states, over all its element's atoms, and its marks are the means around their 10% and 90% points. Its count includes its share of the bonds, so a formally empty shell has one too.", "Energies are from the Fermi level, and states are counted down to −12 eV, or −17 for Ba 5p and Al 3p. A shell may have gaps between its marks, so its centre is a mean and needn't be a level. Weight in a distant band can pull a mark far out, and the centre too.", "Densities of states are of both spins, and are converged to about 5%, except beside narrow peaks and in dips. Those at the Fermi level are averaged over about 0.1 eV, so beside a steep edge they take in its tail.", "The rest of the states lies in shells that aren't named, such as most elements' outer s, or in no orbital, as between the atoms. Most metals' empty p shells aren't projected on, so their neighbours' counts and shares take in part of that weight.", "The empty d shell of Ba is projected on for the shares, and not for the counts.", "The d shell of Ba is wide enough to take in part of the neighbours' states, so its weight at the Fermi level can be too high.", "These states are calculated without spin–orbit coupling, which would split Ba 5p."], "values": {"filled_shells": {"Ba 5p": {"electrons_per_atom": 6.0, "centre_eV": -14.05, "lower_mark_eV": -14.4, "upper_mark_eV": -13.7}, "Pd 4d": {"electrons_per_atom": 9.5, "centre_eV": -3.26, "lower_mark_eV": -4.4, "upper_mark_eV": -2.3}, "Al 3p": {"electrons_per_atom": 2.4, "centre_eV": -2.78, "lower_mark_eV": -7.0, "upper_mark_eV": -0.4}}, "states_at_the_fermi_level_per_eV_per_atom": 0.52, "mean_states_per_eV_per_atom_in_ranges_from_the_fermi_level": {"−1.5 to 0 eV": 0.42, "−0.3 to 0 eV": 0.45, "0 to 0.3 eV": 0.53, "0 to 1.5 eV": 0.56}, "shares_at_the_fermi_level_percent": {"Al 3p": 41, "Ba 5d": 30, "Pd 4d": 12, "the rest": 17}, "states_at_the_fermi_level_per_eV_per_atom_of_its_element": {"Ba 5d": 0.58, "Pd 4d": 0.17, "Al 3p": 0.58}}, "structure": {"cell": {"a": 10.743, "b": 8.181, "c": 12.204}, "sites": [["Ba", "4c", 0, -0.025, 0.25], ["Ba", "8e", 0.2236, 0, 0], ["Pd", "8f", 0, 0.3387, 0.5732], ["Pd", "8g", 0.1942, 0.2961, 0.25], ["Al", "8f", 0, 0.3558, 0.1314], ["Al", "8g", 0.1296, 0.5954, 0.25]], "relaxed_in": "r²SCAN", "starting_structure": "a guess, made by putting other elements into another crystal's structure, and relaxing or resizing it with learned potentials"}, "ground_state": {"method": "r²SCAN", "program": "our DFT code", "energy_above_hull_meV_per_atom": 3, "magnetic_order": "none"}, "notes_on_the_results": {"notes": ["Within 1.5 eV of the Fermi level the density of states, per eV and atom and averaged over about 0.1 eV, is highest (0.86) at +1.30 eV. Within 1.5 eV of the Fermi level it is lowest (0.35) at −1.30 eV."]}, "run_times": {"this_property": ["Our DFT code, r²SCAN single point with density of states, 2 runs (22 atoms, 108 k-points, 600-point k-mesh for the density of states): 3.0 to 3.4 min each on 16 vCPUs (Intel Xeon).", "Of these, the runs added for the analysis of the shells (methods run: r²SCAN) used 55 vCPU-minutes.", "Of these, the runs added for the analysis of the Fermi level (methods run: r²SCAN) used 49 vCPU-minutes.", "A calculation may also rest on runs that weren't added for it."]}}